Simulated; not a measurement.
{"formula": "V6Zn7", "space_group": "R-3m", "property": "plasma frequency and Fermi velocity", "method": {"name": "r²SCAN", "program": "The DFT code and BoltzTraP2 26.3.1", "known_error": "In our tests on 28 metals, its plasma frequencies missed the measured ones by 13% in the median and were mostly too high, most of all in the magnets Fe and FeSn, at 1.7 and 2.6 times the measured."}, "notes": ["BoltzTraP2 interpolated the bands from 1456 irreducible k-points. The sums over the Fermi surface are at 300 K, without spin–orbit coupling. The plasma frequency is Drude's, unscreened. All electrons are taken to have one mean free path λ, which isn't calculated. Correlations that make electrons heavier are left out.", "These are the figures of the magnetic order that is given, and can change much with that order.", "The remaining notes are on the crystal's structure and ground state.", "r²SCAN can give a metal moments that are too large, or that the real one lacks, and can choose the wrong order.", "r²SCAN's large moments on V made several metals' volumes over 5% too large in our tests."], "values": {"plasma_frequency_eV": 1.95, "rms_fermi_velocity_1e5_m_per_s": 1.95, "resistivity_times_mean_free_path_1e-16_ohm_m2": 27.6, "lowest_plasma_frequency_eV": 1.75, "highest_plasma_frequency_eV": 2.04, "resistivity_times_mean_free_path_along_best_axis_1e-16_ohm_m2": 24.0, "resistivity_times_mean_free_path_along_worst_axis_1e-16_ohm_m2": 39.2}, "structure": {"cell": {"a": 4.883, "c": 25.958}, "sites": [["V", "6c", 0, 0, 0.1661], ["V", "6c", 0, 0, 0.3533], ["V", "6c", 0, 0, 0.4592], ["Zn", "3a", 0, 0, 0], ["Zn", "18h", 0.1643, 0.8357, 0.7445]], "relaxed_in": "r²SCAN", "starting_structure": "a guess, made by putting other elements into another crystal's structure, and relaxing or resizing it with learned potentials"}, "ground_state": {"method": "r²SCAN", "program": "dft", "energy_above_hull_meV_per_atom": 43, "magnetic_order": "antiferromagnetic"}, "notes_on_the_results": {"notes": ["The plasma frequency is 2.04 eV in the ab plane and 1.75 along c, with a root mean square of 1.95. On their own k-mesh, these sums have 0.53 states per eV and atom at the Fermi level.", "The resistivity times λ is 24.0 × 10⁻¹⁶ Ω m² in the ab plane and 39.2 along c, with a harmonic mean of 27.6."]}, "run_times": {"this_property": ["r²SCAN single point with band energies, 11 runs (26 atoms, 256 k-points, spin-polarised): from 32 s (bands at 30 k-points) to 4.1 min (bands at 485 k-points) on 16 vCPUs, summing to 30 min.", "BoltzTraP2, band interpolation and Boltzmann transport, 5 runs (26 atoms, 24 bands): from 6 s (198 irreducible k-points) to 19 s (1,456 irreducible k-points) on 4 vCPUs (Intel Xeon), summing to 49 s.", "Together these used 7.9 vCPU-hours."]}}